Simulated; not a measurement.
{"formula": "FrSb(AsO4)2", "space_group": "P-3", "property": "band gap", "method": {"name": "HSE06, without phonons or spin–orbit coupling, but for the values that name the coupling", "program": "dft", "known_error": "In our tests on crystals other than halides to which it gave 4 to 6 eV, HSE06 missed 14 measured band gaps by 0.4 eV on average, nearly always too narrow, and 28 edges of absorption by as much, either way."}, "notes": ["HSE06's band edges were sought on its k-mesh, at points where the ground state's bands lie at or near their edges, and where its own levels pointed to a narrower gap. So a place that symmetry doesn't fix is usually taken from those bands, and is only rough.", "The change that spin–orbit coupling makes to the gap is from HSE06 made self-consistent with it.", "Coordinates of k are in the reciprocal axes of the conventional cell.", "The remaining notes are on the crystal's structure and ground state.", "Nearly all the compounds of Fr from which the hull is built are copies of like elements' compounds, so a missing competing phase is likelier than usual."], "structure": {"cell": {"a": 5.004, "c": 9.667}, "sites": [["Fr", "1a", 0, 0, 0], ["Sb", "1b", 0, 0, 0.5], ["As", "2d", "1/3", "2/3", 0.3151], ["O", "2d", "1/3", "2/3", 0.1467], ["O", "6g", 0.0317, 0.3323, 0.3793]], "relaxed_in": "r²SCAN", "starting_structure": "a guess, made by putting other elements into another crystal's structure, with its cell estimated from like compounds, by learned potentials and a fit to DFT's volumes"}, "values": {"band_gap_eV": 4.36, "gap_type": "indirect", "valence_top_at": "L", "conduction_bottom_at": "Γ", "least_direct_gap_eV": 4.55, "least_direct_gap_at": "near k = (0.01, 0.01, 0.18)", "band_gap_with_spin_orbit_eV": 4.25, "least_direct_gap_with_spin_orbit_eV": 4.46}, "ground_state": {"method": "r²SCAN", "program": "dft", "energy_above_hull_meV_per_atom": 0, "band_gap_eV": 3.27, "band_gap_with_spin_orbit_eV": 3.2, "magnetic_order": "none"}, "run_times": {"this_property": ["HSE06 single point with band energies (12 atoms, 32 k-points, bands at 1 k-point): 12 s on 16 vCPUs (AMD EPYC).", "HSE06+SOC single point with band energies (12 atoms, 32 k-points, bands at 1 k-point): 3.0 min on 32 vCPUs (Intel Xeon).", "Together these used 98 vCPU-minutes."]}}